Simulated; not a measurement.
{"series": "Mn in silicides, on a non-metal's site", "what_changes": "the host", "about": "These values are gathered from the members' own records, and the series may have further members that aren't given here. A pair of members is compared in the methods that have both. The methods disagree on it if two put it in opposite orders, each by more than any stated margin, and it's otherwise too close to tell if one is within that margin. Signs are counted likewise. A percentage is null where the mean size is within the margin. Agreement between methods doesn't show that they're right.", "quantities": [{"quantity": "the solution energy from the guest's element, with the replaced atom going to its own pure element, in eV", "methods_and_checks": [{"for": ["C49 TiSi₂ (Si site)", "TiSi (Si site)", "TiSi₂ (Si site)", "Ti₅Si₃ (Si site)", "CoSi₂ (Si site)", "NiSi (Si site)", "NiSi₂ (Si site)", "Ni₂Si (Si site)", "Ni₃Si (Si site)", "ZrSi₂ (Si site)", "NbSi₂ (Si site)", "MoSi₂ (Si site)", "Mo₃Si (Si site)", "CsCl-type RuSi (Si site)", "RhSi (Si site)", "Pd₂Si (Si site)", "TaSi₂ (Si site)", "IrSi (Si site)"], "about": "Calculated in the DFT code at 0 K, at r²SCAN's structures, which began from a learned potential's search. The other methods are single points. These solution energies haven't been checked against measurements."}, {"for": ["VSi₂ (Si site)", "CoSi (Si site)"], "about": "The other methods are single points. These solution energies haven't been checked against measurements."}], "members": [{"member": "C49 TiSi₂ (Si site)", "r²SCAN": 0.32, "PBEsol": 0.87, "RPBE": 0.45, "optB86b-vdW": 0.68}, {"member": "TiSi (Si site)", "r²SCAN": 2.03, "PBEsol": 2.12, "RPBE": 1.8, "optB86b-vdW": 1.91}, {"member": "TiSi₂ (Si site)", "r²SCAN": 1.25, "PBEsol": 1.84, "RPBE": 1.33, "optB86b-vdW": 1.54}, {"member": "Ti₅Si₃ (Si site)", "r²SCAN": 2.64, "PBEsol": 2.7, "RPBE": 2.39, "optB86b-vdW": 2.48}, {"member": "VSi₂ (Si site)"}, {"member": "CoSi (Si site)"}, {"member": "CoSi₂ (Si site)", "r²SCAN": 0.8, "PBEsol": 1.01, "RPBE": 0.67, "optB86b-vdW": 0.75}, {"member": "NiSi (Si site)", "r²SCAN": 0.8, "PBEsol": 1.73, "RPBE": 1.06, "optB86b-vdW": 1.36}, {"member": "NiSi₂ (Si site)", "r²SCAN": -0.71, "PBEsol": 0.17, "RPBE": -0.17, "optB86b-vdW": -0.04}, {"member": "Ni₂Si (Si site)", "r²SCAN": 1.1, "PBEsol": 1.82, "RPBE": 1.24, "optB86b-vdW": 1.46}, {"member": "Ni₃Si (Si site)", "r²SCAN": 1.39, "PBEsol": 2.24, "RPBE": 1.6, "optB86b-vdW": 1.83}, {"member": "ZrSi₂ (Si site)", "r²SCAN": 0.62, "PBEsol": 1.31, "RPBE": 0.83, "optB86b-vdW": 1.11}, {"member": "NbSi₂ (Si site)", "r²SCAN": 1.11, "PBEsol": 1.77, "RPBE": 1.26, "optB86b-vdW": 1.46}, {"member": "MoSi₂ (Si site)", "note": "Its own record lists a doubt.", "r²SCAN": 1.31, "PBEsol": 2.08, "RPBE": 1.51, "optB86b-vdW": 1.72}, {"member": "Mo₃Si (Si site)", "r²SCAN": 1.4, "PBEsol": 1.81, "RPBE": 1.4, "optB86b-vdW": 1.52}, {"member": "CsCl-type RuSi (Si site)", "note": "Its own record lists a doubt.", "r²SCAN": -0.05, "PBEsol": 0.88, "RPBE": 0.4, "optB86b-vdW": 0.55}, {"member": "RhSi (Si site)", "r²SCAN": 1.95, "PBEsol": 2.8, "RPBE": 2.17, "optB86b-vdW": 2.44}, {"member": "Pd₂Si (Si site)", "r²SCAN": 0.85, "PBEsol": 2.09, "RPBE": 1.19, "optB86b-vdW": 1.63}, {"member": "TaSi₂ (Si site)", "r²SCAN": 0.83, "PBEsol": 1.42, "RPBE": 0.93, "optB86b-vdW": 1.13}, {"member": "IrSi (Si site)", "r²SCAN": 1.81, "PBEsol": 2.57, "RPBE": 2.02, "optB86b-vdW": 2.24}]}]}